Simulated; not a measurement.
{"series": "The slip by [1 0 0] on (0 1 1) in C11b MoSi2, by biaxial strain", "what_changes": "the biaxial strain", "about": "These values are gathered from the members' own records, and the series may have further members that aren't given here. A pair of members is compared in the methods that have both. The methods disagree on it if two put it in opposite orders, each by more than any stated margin, and it's otherwise too close to tell if one is within that margin. Signs are counted likewise. A percentage is null where the mean size is within the margin. Agreement between methods doesn't show that they're right.", "quantities": [{"quantity": "the highest energy on the straight path, in mJ/m²", "methods_and_checks": [{"for": ["−2% of biaxial strain", "+2% of biaxial strain"], "about": "r²SCAN relaxed a member in the DFT code, with plane waves and PAW, and any other functional is a single point on that structure, scaled to its own volume but for HSE06 and TASK. The strain lies in the fault's plane, and the crystal is free along the normal. The energy of slip hasn't been checked against measurements. The effect of strain or of carriers hasn't been checked against measurements."}, {"for": ["none"], "about": "r²SCAN relaxed a member in the DFT code, with plane waves and PAW, and any other functional is a single point on that structure, scaled to its own volume but for HSE06 and TASK. The energy of slip hasn't been checked against measurements."}], "members": [{"member": "−2% of biaxial strain", "r2SCAN": 2188.0, "PBEsol": 2243.0, "RPBE": 1992.0, "LDA": 2236.0}, {"member": "none", "r2SCAN": 2024.0, "PBEsol": 2101.0, "RPBE": 1854.0, "LDA": 2091.0}, {"member": "+2% of biaxial strain", "r2SCAN": 1815.0, "PBEsol": 1913.0, "RPBE": 1673.0, "LDA": 1901.0}], "agreement": {"margin": 5.0, "all methods": {"on_each_member's_sign": {"agree": 3, "disagree": 0}, "on_each_pair's_order": {"agree": 3, "disagree": 0}}, "PBEsol against r2SCAN": {"on_each_member's_sign": {"agree": 3, "disagree": 0}, "on_each_pair's_order": {"agree": 3, "disagree": 0}, "mean_difference": 76.7, "mean_absolute_difference_as_percent_of_the_mean_size": 3.8, "mean_absolute_difference_in_changes_between_members_as_percent_of_their_mean_size": 11.5}, "RPBE against r2SCAN": {"on_each_member's_sign": {"agree": 3, "disagree": 0}, "on_each_pair's_order": {"agree": 3, "disagree": 0}, "mean_difference": -169.0, "mean_absolute_difference_as_percent_of_the_mean_size": 8.4, "mean_absolute_difference_in_changes_between_members_as_percent_of_their_mean_size": 14.5}, "LDA against r2SCAN": {"on_each_member's_sign": {"agree": 3, "disagree": 0}, "on_each_pair's_order": {"agree": 3, "disagree": 0}, "mean_difference": 67.0, "mean_absolute_difference_as_percent_of_the_mean_size": 3.3, "mean_absolute_difference_in_changes_between_members_as_percent_of_their_mean_size": 10.2}}}]}